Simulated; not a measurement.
{"material": "Cmcm Hf₃AlN(001) on Pnma LaYO₃(100)", "family": "metals on semiconductors and insulators", "design": {"substrate": "LaYO3", "film": "Hf3AlN", "fit": 1}, "method": "One abrupt interface between two stoichiometric slabs in vacuum, at 0 K, with the film strained to the substrate. Indices are on the axes of each space group's standard setting. Each crystal was relaxed beforehand in r²SCAN+rVV10 in VASP. The learned potential PET-MAD ranked its faces and endings, and with D3 chose the arrangement, and but for magnetic metals and some other magnets set the film's thinning and inner displacements and each slab's far face, which DFT holds as they are. r²SCAN+rVV10 in our DFT code (PAW, 480 eV, dipole correction) relaxed up to 6 Å on each side of the interface, and the same atoms of each slab alone, for up to three pairs of endings. The values are those of the pair with the highest work of separation less the cost of its two cuts, which is the potential's less what the bare slabs gain in DFT. Band edges are those of the unstrained bulk crystals in HSE06, plus any spin–orbit shift from r²SCAN in VASP, lined up by the atoms' potentials in each slab's middle, and followed to the interface along any field there.", "check_against_measurements": {"summary": "The barriers were compared with published measurements on 249 pairs, whatever face was measured and with a pair's two barriers related by its measured gap, and were 0.45 eV off for electrons and 0.53 for holes (root mean square), with the largest misses on wide gaps. Their differences between two substrates under one metal beat predicting none, though for electrons only narrowly without the gaps of over 5 eV, but those between two metals on one substrate didn't: they were 0.44 eV off against 0.38, though 70% of those measured at 0.2 eV or more had the right sign. The works were compared with those of 62 pairs, mostly from liquid drops on ceramics or glass and then raised by 28% (the median by which the solid metals' calculated surface energies exceed their liquids' measured surface tensions), and were 0.76 J/m² too high on average, most of all on nitrides, SiC and diamond, and their differences were worse than predicting none (1.04 against 0.54 J/m²). The dipole is unchecked. Where two metals' barriers were calculated to differ by 0.65 eV or more, the measured difference was typically a third of that, so a ranking of metals is the calculation's, and may not hold in real contacts. The 25 electron barriers that were calculated at 0.6 eV or less, with 1.5 eV or more for holes, were 0.5 eV too low on average. About a fifth of the library was added after this comparison: most of its magnets, ordered alloys and semimetals, every crystal of over 24 atoms, and those with Pr, Nd or a noble gas. Eleven electron barriers with those metals, seven of them Cr's, were then 0.77 eV off, or 0.43 without Cr on BN, which was 2.2 eV too low. Three more were stopped unfinished.", "properties": {"electron barrier": {"bar": "missed, with an error in a change of substrate of 0.63 eV, against a bar of 0.40 and 1.31 for predicting no change", "least_change_taken_as_resolved": "0.65 eV"}, "hole barrier": {"bar": "missed, with an error in a change of substrate of 0.80 eV, against a bar of 0.40 and 1.71 for predicting no change", "least_change_taken_as_resolved": "0.8 eV"}}, "failed": {"a barrier's change between two metals on one substrate": "an error of 0.44 eV, against a bar of 0.40 and 0.38 for predicting no change", "work of separation": "an error in a change of 1.04 J/m², against a bar of 0.45 and 0.54 for predicting no change"}}, "known_limit": "Against measurements of liquid metals on crystals with a gap, this method's works of separation did worse than predicting no change. They are those of ideal, clean faces, and can be many times the measured ones, above all on diamond, SiC and nitrides.", "warnings": ["Nothing tests how far the two crystals would react in time, or whether this interface could be grown. Other faces, endings or oxygen contents can give very different values."], "substrate": {"formula": "LaYO3", "space_group": "Pnma", "lattice_lengths_A": [6.075, 8.487, 5.868], "face": "(100)", "cells_in_the_ending": 1, "outer_planes_before_relaxing": "O₂, LaO at 0.8 Å, Y₂ at 1.2 Å, LaO at 1.5 Å", "on_the_relaxed_bare_face": "each element's outermost atom lies at a depth of 0.0 Å for O, 0.6 Å for La and 0.8 Å for Y", "hse06_gap_eV": 6.36, "r2scan_rvv10_gap_without_spin_orbit_coupling_eV": 4.99, "spin_orbit_coupling_included": true, "bare_ionisation_energy_eV": 6.52, "bare_electron_affinity_eV": 0.17}, "film": {"formula": "Hf3AlN", "space_group": "Cmcm", "lattice_lengths_A": [3.295, 11.325, 8.834], "face": "(001)", "cells_in_the_ending": 1, "outer_planes_before_relaxing": "HfAl, Hf at 1.8 Å, N at 2.2 Å, Hf at 2.6 Å", "on_the_relaxed_bare_face": "each element's outermost atom lies at a depth of 0.0 Å for Al, 0.2 Å for Hf and 2.3 Å for N", "note": "The lattice lengths are the unstrained crystal's, and the bare levels the strained film's.", "bare_work_function_eV": 3.99}, "fit": "5 cells of Hf₃AlN(001) on 2 of LaYO₃(100), with [5-10] along [01-1], in 99.6 Å² and 195 atoms; the film is strained by +3.6% and +3.0% in the plane and −2.0% along its normal", "values": {"electron_barrier_eV": 2.03, "hole_barrier_eV": 4.33, "work_of_separation_J_per_m2": 2.05, "shortest_distance_across_A": 1.97, "interface_dipole_eV": 1.8}, "standard_errors": {}, "definitions": {"electron_barrier_eV": "The substrate's conduction edge less the Fermi level.", "hole_barrier_eV": "The Fermi level less the substrate's valence edge.", "work_of_separation_J_per_m2": "The energy to part the interface into two relaxed slabs, with the film still strained.", "shortest_distance_across_A": "The shortest distance between an atom of the substrate and one of the film.", "interface_dipole_eV": "How far joining raises the film's levels against the substrate's, from where a common vacuum level puts them."}, "search": ["the learned potential PET-MAD, with D3's dispersion, relaxed 32 placings of 2 pairs of endings, and has a work of separation of 2.12 J/m² for this one", "LaYO₃ ends, before relaxing and in one cell of its face, in O₂, LaO at 0.8 Å, Y₂ at 1.2 Å, LaO at 1.5 Å", "Hf₃AlN ends, before relaxing and in one cell of its face, in HfAl, Hf at 1.8 Å, N at 2.2 Å, Hf at 2.6 Å"], "other_endings": ["in the same DFT with Hf₃AlN ending in Hf, N at 0.4 Å, Hf at 0.7 Å, HfAl at 2.6 Å, which ranks 0.22 J/m² behind: electron barrier 2.07 eV, hole barrier 4.29 eV, dipole +1.44 eV and work of separation 1.84 J/m², with a bare work function of 3.68 eV for Hf₃AlN and Hf–O nearest across (its joined cell's furthest atom, of O, moved 0.59 Å)"], "bonding": "shortest distance across 1.97 Å (Al–O, the film's atom first); contacts within 1.17 times their covalent radii and 0.7 Å of both atoms' shortest: Al–O 1.0 per nm² at 1.97 Å, Hf–O 6.0 per nm² at 2.01–2.46 Å, Al–Y 4.0 per nm² at 3.16–3.24 Å, Al–La 2.0 per nm² at 3.38–3.39 Å", "structure": {"cell_A": [[5.868, 8.487, 0.0], [-5.868, 8.487, 0.0], [0.0, 0.0, 43.2]], "symbols": "O O O La Y Y La O O O O O O La Y Y La O O O O O O La Y Y La O O O O O O La Y Y La O O O O O O La Y Y La O O O O O O La Y Y La O O O O O O La Y Y La O O O O O O La Y Y La O O O O O O La Y Y La O O O O O O La Y Y La O O O O O O La Y Y La O O O O O O La Y Y La O O O Hf N Hf Hf Al Hf N Hf Hf Al Hf N Hf Hf Al Hf N Hf Hf Al Hf N Hf Hf Al Hf N Hf Hf Al Hf N Hf Hf Al Hf N Hf Hf Al Hf N Hf Hf Al Hf N Hf Hf Al Hf N Hf Hf Al Hf N Hf Hf Al Hf N Hf Hf Al Hf N Hf Hf Al Hf N Hf Hf Al", "substrate_atoms": 120, "positions_from_the_learned_potential_A": [[-0.75, 12.59, 6.64], [-0.75, 8.62, 6.64], [-3.59, 10.61, 7.11], [-0.05, 6.36, 7.29], [-2.77, 8.58, 7.5], [-2.77, 12.63, 7.5], [0.06, 10.61, 7.59], [3.57, 6.36, 7.71], [1.27, 4.88, 8.66], [1.27, 7.86, 8.66], [-1.86, 12.18, 9.37], [-1.86, 9.03, 9.37], [0.77, 2.12, 10.05], [2.8, 6.37, 10.14], [-5.84, 8.5, 10.45], [0.03, 4.23, 10.46], [-2.85, 10.61, 10.82], [-0.72, 14.85, 10.76], [1.81, 4.83, 11.66], [1.81, 7.9, 11.66], [-1.13, 12.14, 12.34], [-1.13, 9.07, 12.34], [-3.7, 10.61, 13.15], [0.09, 6.37, 13.22], [-2.93, 8.49, 13.52], [2.93, 4.24, 13.52], [-0.09, 10.61, 13.82], [3.7, 6.37, 13.88], [1.13, 4.83, 14.7], [1.13, 7.9, 14.7], [-1.81, 12.14, 15.38], [-1.81, 9.07, 15.38], [0.76, 2.12, 16.19], [2.84, 6.37, 16.25], [0.0, 0.0, 16.56], [0.0, 4.24, 16.56], [-2.84, 10.61, 16.86], [-0.76, 14.85, 16.92], [1.81, 4.83, 17.73], [1.81, 7.9, 17.73], [-1.13, 12.14, 18.41], [-1.13, 9.07, 18.41], [-3.63, 10.62, 19.47], [0.04, 6.36, 19.44], [-2.94, 8.48, 19.55], [2.95, 4.3, 19.5], [-0.11, 10.59, 19.89], [3.73, 6.36, 19.92], [1.17, 4.74, 20.8], [1.18, 7.98, 20.8], [-1.7, 12.36, 21.42], [-1.78, 9.07, 21.42], [0.57, 2.09, 22.23], [2.81, 6.36, 22.19], [0.03, 16.92, 22.78], [-0.08, 4.27, 22.7], [-3.02, 10.81, 22.42], [-0.83, 14.85, 23.3], [2.01, 4.51, 23.48], [2.01, 8.22, 23.48], [-0.75, 4.11, 6.64], [5.12, 8.62, 6.64], [2.28, 10.61, 7.11], [-0.05, 14.85, 7.29], [3.1, 8.58, 7.5], [-2.77, 4.14, 7.5], [0.06, 2.12, 7.59], [-2.29, 6.36, 7.71], [1.27, 13.36, 8.66], [-4.6, 7.86, 8.66], [-1.86, 3.69, 9.37], [4.01, 9.03, 9.37], [0.77, 10.61, 10.05], [-3.07, 6.37, 10.14], [0.03, 8.5, 10.45], [0.03, 12.72, 10.46], [3.02, 10.61, 10.82], [-0.72, 6.37, 10.76], [1.81, 13.32, 11.66], [-4.06, 7.9, 11.66], [-1.13, 3.66, 12.34], [4.74, 9.07, 12.34], [2.17, 10.61, 13.15], [0.09, 14.85, 13.22], [2.93, 8.49, 13.52], [-2.93, 4.24, 13.52], [-0.09, 2.12, 13.82], [-2.17, 6.37, 13.88], [1.13, 13.32, 14.7], [-4.74, 7.9, 14.7], [-1.81, 3.66, 15.38], [4.06, 9.07, 15.38], [0.76, 10.61, 16.19], [-3.03, 6.37, 16.25], [0.0, 8.49, 16.56], [0.0, 12.73, 16.56], [3.03, 10.61, 16.86], [-0.76, 6.37, 16.92], [1.81, 13.32, 17.73], [-4.06, 7.9, 17.73], [-1.13, 3.66, 18.41], [4.74, 9.07, 18.41], [2.24, 10.6, 19.47], [0.13, 14.85, 19.32], [2.95, 8.43, 19.5], [-2.94, 4.25, 19.55], [-0.11, 2.14, 19.89], [-2.25, 6.36, 19.87], [1.2, 13.37, 20.93], [-4.67, 7.84, 20.93], [-1.8, 3.68, 21.44], [4.17, 8.85, 21.41], [0.57, 10.64, 22.23], [-2.95, 6.35, 22.21], [-0.08, 8.46, 22.7], [0.02, 12.78, 22.79], [2.85, 10.41, 22.42], [-0.64, 6.36, 22.3], [1.97, 13.17, 23.89], [-3.89, 8.04, 23.9], [-2.65, 8.06, 36.56], [1.79, 4.67, 36.38], [0.28, 6.37, 35.93], [-3.61, 6.37, 34.11], [-1.24, 8.06, 34.13], [0.26, 6.37, 32.34], [1.74, 4.67, 31.96], [-2.66, 8.06, 31.56], [1.28, 8.07, 29.79], [-1.1, 6.37, 29.8], [-2.72, 8.03, 28.04], [1.82, 4.64, 27.65], [0.41, 6.37, 27.34], [-3.79, 6.37, 25.52], [-1.19, 7.9, 25.63], [-2.65, 11.45, 36.56], [1.79, 8.07, 36.38], [0.28, 9.77, 35.93], [-3.61, 9.76, 34.11], [-1.24, 11.46, 34.13], [0.26, 9.76, 32.34], [1.74, 8.06, 31.96], [-2.66, 11.46, 31.56], [1.19, 11.46, 29.8], [-1.12, 9.72, 29.79], [-2.63, 11.41, 27.99], [1.82, 8.1, 27.65], [0.3, 9.74, 27.27], [-3.67, 9.47, 25.5], [-1.24, 11.25, 25.36], [3.22, 6.36, 36.56], [1.79, 11.46, 36.38], [0.28, 13.16, 35.93], [2.26, 4.67, 34.11], [-1.24, 14.85, 34.13], [0.26, 13.16, 32.34], [1.74, 11.46, 31.96], [3.21, 6.37, 31.56], [1.14, 14.86, 29.81], [-1.16, 13.13, 29.8], [3.29, 6.37, 27.95], [1.73, 11.49, 27.64], [0.16, 13.14, 27.24], [2.32, 4.59, 25.45], [-1.12, 14.86, 25.2], [3.22, 9.76, 36.56], [-4.08, 6.37, 36.38], [0.28, 16.56, 35.93], [2.26, 8.07, 34.11], [4.63, 9.76, 34.13], [0.26, 16.55, 32.34], [-4.13, 6.37, 31.96], [3.21, 9.76, 31.56], [-4.68, 9.77, 29.8], [4.71, 8.09, 29.8], [3.24, 9.82, 27.99], [-4.19, 6.37, 27.66], [0.16, 16.58, 27.24], [2.32, 8.15, 25.45], [4.64, 9.96, 25.36], [-2.65, 4.67, 36.56], [-4.08, 9.76, 36.38], [0.28, 2.98, 35.93], [2.26, 11.46, 34.11], [-1.24, 4.67, 34.13], [0.26, 2.97, 32.34], [-4.13, 9.76, 31.96], [-2.66, 4.67, 31.56], [1.28, 4.67, 29.79], [-1.12, 3.01, 29.79], [-2.72, 4.71, 28.04], [-4.14, 9.73, 27.64], [0.3, 3.0, 27.27], [2.21, 11.76, 25.5], [-1.19, 4.85, 25.62]], "relaxed_positions_A": [[-0.75, 12.59, 6.64], [-0.75, 8.62, 6.64], [-3.59, 10.61, 7.11], [-0.05, 6.36, 7.29], [-2.77, 8.58, 7.5], [-2.77, 12.63, 7.5], [0.06, 10.61, 7.59], [3.57, 6.36, 7.71], [1.27, 4.88, 8.66], [1.27, 7.86, 8.66], [-1.86, 12.18, 9.37], [-1.86, 9.03, 9.37], [0.77, 2.12, 10.05], [2.8, 6.37, 10.14], [-5.84, 8.5, 10.45], [0.03, 4.23, 10.46], [-2.85, 10.61, 10.82], [-0.72, 14.85, 10.76], [1.81, 4.83, 11.66], [1.81, 7.9, 11.66], [-1.13, 12.14, 12.34], [-1.13, 9.07, 12.34], [-3.7, 10.61, 13.15], [0.09, 6.37, 13.22], [-2.93, 8.49, 13.52], [2.93, 4.24, 13.52], [-0.09, 10.61, 13.82], [3.7, 6.37, 13.88], [1.13, 4.83, 14.7], [1.13, 7.9, 14.7], [-1.81, 12.14, 15.38], [-1.81, 9.07, 15.38], [0.76, 2.12, 16.19], [2.84, 6.37, 16.25], [0.0, 0.0, 16.56], [0.0, 4.24, 16.56], [-2.84, 10.61, 16.86], [-0.76, 14.85, 16.92], [1.81, 4.83, 17.73], [1.81, 7.9, 17.73], [-1.13, 12.14, 18.41], [-1.13, 9.07, 18.41], [-3.65, 10.62, 19.33], [0.01, 6.36, 19.51], [-2.94, 8.5, 19.57], [2.95, 4.28, 19.52], [-0.1, 10.59, 19.92], [3.72, 6.37, 19.93], [1.15, 4.7, 20.77], [1.15, 8.03, 20.77], [-1.72, 12.34, 21.43], [-1.77, 9.09, 21.4], [0.6, 2.1, 22.23], [2.88, 6.37, 22.23], [0.04, 16.95, 22.8], [-0.06, 4.27, 22.7], [-2.98, 10.8, 22.54], [-0.75, 14.85, 23.27], [1.99, 4.57, 23.5], [1.99, 8.17, 23.5], [-0.75, 4.11, 6.64], [5.12, 8.62, 6.64], [2.28, 10.61, 7.11], [-0.05, 14.85, 7.29], [3.1, 8.58, 7.5], [-2.77, 4.14, 7.5], [0.06, 2.12, 7.59], [-2.29, 6.36, 7.71], [1.27, 13.36, 8.66], [-4.6, 7.86, 8.66], [-1.86, 3.69, 9.37], [4.01, 9.03, 9.37], [0.77, 10.61, 10.05], [-3.07, 6.37, 10.14], [0.03, 8.5, 10.45], [0.03, 12.72, 10.46], [3.02, 10.61, 10.82], [-0.72, 6.37, 10.76], [1.81, 13.32, 11.66], [-4.06, 7.9, 11.66], [-1.13, 3.66, 12.34], [4.74, 9.07, 12.34], [2.17, 10.61, 13.15], [0.09, 14.85, 13.22], [2.93, 8.49, 13.52], [-2.93, 4.24, 13.52], [-0.09, 2.12, 13.82], [-2.17, 6.37, 13.88], [1.13, 13.32, 14.7], [-4.74, 7.9, 14.7], [-1.81, 3.66, 15.38], [4.06, 9.07, 15.38], [0.76, 10.61, 16.19], [-3.03, 6.37, 16.25], [0.0, 8.49, 16.56], [0.0, 12.73, 16.56], [3.03, 10.61, 16.86], [-0.76, 6.37, 16.92], [1.81, 13.32, 17.73], [-4.06, 7.9, 17.73], [-1.13, 3.66, 18.41], [4.74, 9.07, 18.41], [2.21, 10.6, 19.33], [0.14, 14.85, 19.34], [2.95, 8.45, 19.52], [-2.94, 4.23, 19.57], [-0.1, 2.14, 19.92], [-2.3, 6.36, 19.86], [1.17, 13.34, 20.89], [-4.7, 7.88, 20.89], [-1.77, 3.64, 21.4], [4.15, 8.88, 21.43], [0.6, 10.63, 22.23], [-2.92, 6.36, 22.26], [-0.06, 8.45, 22.7], [0.04, 12.76, 22.8], [2.88, 10.42, 22.54], [-0.63, 6.36, 22.18], [1.98, 13.11, 23.84], [-3.9, 8.1, 23.85], [-2.59, 8.06, 36.59], [1.85, 4.67, 36.41], [0.34, 6.37, 35.96], [-3.55, 6.37, 34.14], [-1.18, 8.07, 34.16], [0.32, 6.37, 32.38], [1.8, 4.67, 31.99], [-2.6, 8.07, 31.59], [1.29, 8.08, 29.83], [-1.06, 6.37, 29.82], [-2.65, 8.04, 28.06], [1.84, 4.64, 27.68], [0.45, 6.37, 27.35], [-3.77, 6.37, 25.56], [-1.18, 7.83, 25.6], [-2.59, 11.46, 36.59], [1.85, 8.07, 36.41], [0.34, 9.77, 35.96], [-3.55, 9.77, 34.14], [-1.18, 11.46, 34.16], [0.32, 9.77, 32.38], [1.8, 8.07, 31.99], [-2.6, 11.46, 31.59], [1.23, 11.45, 29.82], [-1.08, 9.74, 29.8], [-2.61, 11.41, 28.01], [1.84, 8.1, 27.68], [0.33, 9.74, 27.24], [-3.6, 9.41, 25.5], [-1.24, 11.31, 25.39], [3.28, 6.37, 36.59], [1.85, 11.46, 36.41], [0.34, 13.16, 35.96], [2.32, 4.68, 34.14], [-1.18, 14.86, 34.16], [0.32, 13.16, 32.38], [1.8, 11.46, 31.99], [3.27, 6.37, 31.59], [1.2, 14.86, 29.83], [-1.11, 13.13, 29.82], [3.32, 6.37, 28.01], [1.76, 11.49, 27.64], [0.2, 13.13, 27.26], [2.34, 4.65, 25.47], [-1.08, 14.86, 25.21], [3.28, 9.76, 36.59], [-4.02, 6.37, 36.41], [0.34, 16.56, 35.96], [2.32, 8.07, 34.14], [4.69, 9.76, 34.16], [0.32, 16.56, 32.38], [-4.07, 6.37, 31.99], [3.27, 9.76, 31.59], [-4.64, 9.78, 29.82], [4.76, 8.1, 29.82], [3.26, 9.82, 28.01], [-4.13, 6.37, 27.68], [0.2, 16.58, 27.26], [2.34, 8.09, 25.47], [4.63, 9.91, 25.39], [-2.59, 4.67, 36.59], [-4.02, 9.77, 36.41], [0.34, 2.98, 35.96], [2.32, 11.46, 34.14], [-1.18, 4.67, 34.16], [0.32, 2.98, 32.38], [-4.07, 9.76, 31.99], [-2.6, 4.67, 31.59], [1.29, 4.66, 29.83], [-1.08, 3.0, 29.8], [-2.65, 4.7, 28.06], [-4.11, 9.74, 27.64], [0.32, 3.0, 27.24], [2.28, 11.82, 25.5], [-1.18, 4.92, 25.59]], "largest_force_eV_per_A": 0.04}, "run_times": ["structure search with the learned potential PET-MAD and D3 (195 atoms): 207 s on 16 vCPUs (Intel Xeon).", "r²SCAN+rVV10 potentials and edges of a bulk crystal in our DFT code (20 atoms): 8 s on 16 vCPUs (AMD EPYC).", "HSE06 band edges of a bulk crystal in our DFT code (20 atoms): 29 s on 60 vCPUs (AMD EPYC).", "r²SCAN+rVV10 relaxation of a slab in our DFT code, 5 runs (75 to 195 atoms): 111 to 1,185 s each on 16 vCPUs (AMD EPYC, Intel Xeon).", "r²SCAN+rVV10 single point of a slab in our DFT code, 2 runs (195 atoms): 440 to 561 s each on 60 vCPUs (AMD EPYC, Intel Xeon).", "r²SCAN+rVV10 single point of a slab in our DFT code, 3 runs (75 to 120 atoms): 172 to 257 s each on 16 vCPUs (AMD EPYC, Intel Xeon)."]}